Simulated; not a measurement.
{"formula": "NaPt2S3", "space_group": "P6_3mc", "property": "Bader charges", "method": {"name": "r²SCAN, with Bader's analysis of the density", "program": "our DFT code", "known_error": "In our tests on over 100 crystals, our DFT code's and VASP's mean charges of an element differed by 0.01 e in the median, and by about 0.3 e at most, in perchlorates, where our DFT code's match a calculation with all the electrons."}, "notes": ["Sites are numbered by element in the order of the structure's list, and are given only where an element's atoms differ by 0.05 e or more.", "A Bader charge is not an oxidation state: in a salt it's usually smaller, and in an alloy it also counts how the atoms share the space.", "Our own script averages the atoms' charges, and gives any maximum of the density on a bond between two like atoms of a non-metal or metalloid to those atoms.", "The values leave out spin–orbit coupling.", "The remaining notes are on the crystal's structure and ground state.", "The gap in r²SCAN is typically 20 to 30% too narrow, by our tests."], "structure": {"cell": {"a": 7.085, "c": 11.348}, "sites": [["Na", "2a", 0, 0, 0], ["Na", "2b", "1/3", "2/3", 0.0917], ["Pt", "2b", "1/3", "2/3", 0.7908], ["Pt", "6c", 0.1658, 0.8342, 0.2987], ["S", "6c", 0.1599, 0.8401, 0.6925], ["S", "6c", 0.4992, 0.5008, 0.3993]], "relaxed_in": "r²SCAN", "starting_structure": "a guess, made by putting other elements into another crystal's structure, and relaxing or resizing it with learned potentials"}, "values": {"mean_charges_e": {"Na": 0.87, "Pt": 0.23, "S": -0.45}, "charges_of_unlike_sites_e": {"Pt1": 0.51, "Pt2": 0.14}, "mean_basin_volumes_Å3": {"Na": 10.3, "Pt": 20.7, "S": 23.9}}, "ground_state": {"method": "r²SCAN", "program": "our DFT code", "energy_above_hull_meV_per_atom": 0, "magnetic_order": "none"}, "run_times": {"this_property": ["Our DFT code, r²SCAN single point with Bader charges (24 atoms, 108 k-points): 69 s on 4 vCPUs (Intel Xeon)."]}}